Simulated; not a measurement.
{"property": "migration barrier, by several methods", "host": "GaSb", "host_structure": "zinc-blende", "defect": "interstitial P", "charge": 1, "unpaired_electrons": 0, "definition": "The highest point of the lowest path that was found on which the guest can travel without end in at least one direction, counted from the defect's lowest form (a form is a relaxed local minimum), at a fixed charge and spin. As for diffusion in equilibrium, the path needn't pass through that form, though a guest that starts there has to get out of it first. The guest may take a host atom's site while that atom stays beside it (within 3.3 Å for the lowest form, unless the path has a lower one, and about 4.7 Å on the way, or 0.3 Å more in the larger cell). It leaves out the energy to form the defect, and any trapping at others. That path is r²SCAN's, for travel in all three dimensions. A rough first look in r²SCAN tried the charges +3, +1, 0 and −1, and set aside +3, for which it had no lowest form that held its carriers. This one was taken as the lowest of the rest over part of the gap. It needn't be the stable one at a given Fermi level.", "in_every_method": "The structures are r²SCAN's, in fixed supercells on the host's r²SCAN lattice, and the other methods' values are at those. A method shares the doubts of those that it builds on. There is no zero-point, thermal or spin–orbit term, and the two functionals have no added dispersion term. The values are for supercells with no spin polarisation, and a state with opposite moments on two parts of the defect can be lower. A charged cell has a uniform background, and no correction, which would nearly cancel in a barrier.", "check_against_measurements": "The measured barriers were of guests and vacancies, mostly in silicon, all under 2.1 eV, and none of a halogen. RPA+ and CCSD(T) came no nearer than r²SCAN. The search can miss a lower form or path, which no later method would mend, and a measured barrier can include trapping or be along a harder direction.", "methods": [{"method": "r²SCAN", "program": "dft", "how": "Plane-wave PAW DFT, on the host's r²SCAN lattice, with the supercell fixed and all atoms free. Forms were relaxed from many starts and joined by climbing-image elastic bands, in r²SCAN at 420 eV, in 64 sites with 2×2×2 k-points. The search then went on from its low forms and hops in 128 sites with one mean-value k-point. In all it took 104 relaxations and 67 bands in r²SCAN. r²SCAN's barrier is from single points on the deciding structures, at 520 eV with 2×2×2 k-points. Those runs were made earlier, and aren't among the times below.", "known_error": "It missed 20 measured barriers in covalent semiconductors by 0.11 eV on average (at worst 0.75 too low).", "barrier_eV": 0.63}, {"method": "HSE06", "program": "dft", "how": "r²SCAN's value, plus the change from r²SCAN to HSE06 in self-consistent single points, in 64 sites at 520 eV with 2×2×2 k-points.", "known_error": "It missed 20 measured barriers in covalent semiconductors by 0.14 eV on average (at worst 0.76 too low).", "barrier_eV": 0.71}, {"method": "RPA+ on r²SCAN's orbitals", "program": "dft", "how": "r²SCAN's value, plus the change from r²SCAN to exact exchange with random-phase correlation and a local short-range correction, evaluated once on r²SCAN's orbitals. That is for the whole cell of 64 sites at 500 eV, without the cores' correlation, at the one k-point (½, ½, 0).", "known_error": "It missed 19 measured barriers in covalent semiconductors by 0.11 eV on average (at worst 0.78 too low). Another k-point moved its change by up to 0.24 eV in a test with a small gap, and by 0.03 or less in four others.", "doubts": ["Some of these results are doubtful; see the notes after them."], "barrier_eV": 0.62, "each_run_with_its_scf": ["46.4 minutes on 32 vCPUs, with 29 GiB", "41.5 minutes on 32 vCPUs, with 29 GiB"], "notes_on_the_results": {"doubts": ["r²SCAN's gap at that k-point is only 0.34 eV in one structure, and the RPA is unsure at small gaps."]}}, {"method": "RPA+ on HSE06's orbitals", "program": "dft", "how": "HSE06's value, plus the change from HSE06 to exact exchange with random-phase correlation and a local short-range correction, evaluated once on HSE06's orbitals. That is for the whole cell of 64 sites at 500 eV, without the cores' correlation, at the one k-point (½, ½, 0).", "known_error": "It missed 20 measured barriers in covalent semiconductors by 0.11 eV on average (at worst 0.77 too low). Other k-points moved its change by up to 0.05 eV in five hops in Si and Ge.", "barrier_eV": 0.65, "each_run_with_its_scf": ["51.9 minutes on 32 vCPUs, with 37 GiB", "55.2 minutes on 32 vCPUs, with 37 GiB"]}, {"method": "CCSD(T) embedded in RPA+", "program": "dft", "how": "The value in RPA+ on HSE06's orbitals, plus the change when coupled cluster with singles, doubles and perturbative triples replaces it for 34 electrons on and around 1 P, 1 Ga and 1 Sb, in the same cell and at the same k-point. It keeps about 8 to 11 virtual natural orbitals for each occupied one, with an MP2 correction for more. The rest of the crystal stays in RPA+.", "known_error": "It missed 20 measured barriers in covalent semiconductors by 0.11 eV on average (at worst 0.73 too low). A larger region or more virtual orbitals moved it by up to 0.03 eV in five simple closed-shell hops.", "doubts": ["Some of these results are doubtful; see the notes after them."], "barrier_eV": 0.58, "each_run_with_its_scf_and_rpa": ["99.7 minutes on 32 vCPUs, with 40 GiB", "95.7 minutes on 32 vCPUs, with 39 GiB"], "notes_on_the_results": {"doubts": ["The region's orbitals weren't clearly set apart from the rest in both structures, so the two regions may not be alike.", "The program warned of embedding_orbital_count_uncertain, as given below."]}}], "warnings_in_those_runs": {"correlation_precision": "With these settings, the correlated method runs partly below double precision.", "embedding_orbital_count_uncertain": "The ccsd_t region doesn't have a well-defined number of occupied orbitals, so its energy can jump between runs."}, "structures": {"about": "r²SCAN's places in the smaller cell, in Å, of the atoms near the change, at the minimum and then at the saddle, where like atoms are paired by nearness. The saddle needn't lie beside the minimum, so the arrows needn't show a single hop, and an atom's periodic image may be nearer to the guest than the place that is shown. A star marks CCSD(T)'s region.", "unit_cell_ang": [[6.132, 0.0, 0.0], [0.0, 6.132, 0.0], [0.0, 0.0, 6.132]], "supercell_ang": [[0.0, 0.0, 12.265], [12.265, 0.0, 0.0], [0.0, 12.265, 0.0]], "atoms": ["P* 0.00 0.00 0.00 → 0.28 0.24 0.40", "Ga* 0.55 2.11 -0.57 → 0.45 1.80 -1.16", "Sb* 2.31 -0.50 0.89 → 2.48 -0.56 1.20", "Sb -0.90 -0.49 -2.32 → -0.99 -0.19 -2.36", "Sb 2.26 2.97 -2.27 → 2.34 3.00 -2.36", "Sb -1.05 3.30 1.03 → -0.99 3.00 0.83", "Ga 0.69 -1.89 2.49 → 0.71 -1.96 2.60", "Ga -2.50 -1.89 -0.70 → -2.38 -1.73 -0.66"]}, "run_times": ["r²SCAN single point, in the DFT code, 2 runs (65 atoms): 37 s each on 16 vCPUs (AMD EPYC).", "HSE06 single point, in the DFT code, 2 runs (65 atoms): 249 to 263 s each on 16 vCPUs (AMD EPYC).", "RPA+ single point on r²SCAN's orbitals, in the DFT code, 2 runs (65 atoms): 2,492 to 2,784 s each on 32 vCPUs (AMD EPYC).", "RPA+ single point on HSE06's orbitals, in the DFT code, 2 runs (65 atoms): 3,116 to 3,312 s each on 32 vCPUs (AMD EPYC).", "CCSD(T) within RPA+ single point on HSE06's orbitals, in the DFT code, 2 runs (65 atoms): 5,744 to 5,985 s each on 32 vCPUs (AMD EPYC)."]}